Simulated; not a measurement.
{"formula": "CsTiSe3", "space_group": "P-1", "property": "orbital make-up of the electronic states", "method": {"name": "r²SCAN+rVV10, with Löwdin's projections of the states", "program": "our DFT code", "known_error": "In our tests on 61 crystals, our DFT code and VASP agreed within 0.05 eV on a centre and 1 point on a share nine times in ten, but another choice of orbitals often changes a share by 10 to 60% of itself, and typically moves a centre by 0.1 eV, or by 0.3 for an early metal's d and 0.7 for a metal's p."}, "notes": ["Our DFT code projects the states on free atoms' orbitals, made orthogonal by Löwdin's method, and our own script averages over energy, so counts and shares are approximate.", "A shell's centre is the mean energy of the middle 80% of its filled states, over all its element's atoms, and its marks are the means around their 10% and 90% points. Its count includes its share of the bonds, so a formally empty shell has one too.", "Energies are from the valence-band top, and states are counted down to −17 eV. A shell may have gaps between its marks, so its centre is a mean and needn't be a level. Weight in a distant band can pull a mark far out, and the centre too.", "The shares of the highest filled and the lowest empty state are means over any states that are degenerate with them. Those within 0.3 eV can differ, since a flatter band nearby can outweigh that state.", "The rest of the states lies in shells that aren't named, such as most elements' outer s, or in no orbital, as between the atoms. Most metals' empty p shells aren't projected on, so their neighbours' counts and shares take in part of that weight.", "The empty d shell of Cs isn't projected on, so the other atoms' shares take in part of that weight.", "These states are calculated without spin–orbit coupling, which would split Cs 5p and Se 4p."], "caution": "The crystal's structure or ground state is in some doubt; see the notes after the results.", "values": {"filled_shells": {"Cs 5p": {"electrons_per_atom": 6.0, "centre_eV": -7.99, "lower_mark_eV": -8.3, "upper_mark_eV": -7.8}, "Ti 3d": {"electrons_per_atom": 2.7, "centre_eV": -2.1, "lower_mark_eV": null, "upper_mark_eV": -1.0}, "Se 4p": {"electrons_per_atom": 4.6, "centre_eV": -2.02, "lower_mark_eV": -3.8, "upper_mark_eV": -0.5}}, "shares_within_0.3_eV_of_the_valence_band_top_percent": {"Se 4p": 93, "Ti 3d": 3, "the rest": 3}, "shares_within_0.3_eV_of_the_conduction_band_bottom_percent": {"Ti 3d": 80, "Se 4p": 14, "the rest": 5}, "shares_of_the_highest_filled_state_percent": {"Se 4p": 96, "Ti 3d": 2, "the rest": 2}, "shares_of_the_lowest_empty_state_percent": {"Ti 3d": 82, "Se 4p": 13, "the rest": 6}}, "structure": {"cell": {"a": 6.605, "b": 6.875, "c": 8.066, "alpha": 91.42, "beta": 114.04, "gamma": 110.29}, "sites": [["Cs", "2i", 0.2246, 0.163, 0.3858], ["Ti", "2i", 0.2227, 0.507, 0.9326], ["Se", "2i", 0.1944, 0.6066, 0.6269], ["Se", "2i", 0.219, 0.6789, 0.2014], ["Se", "2i", 0.3507, 0.2177, 0.9789]], "relaxed_in": "r²SCAN+rVV10", "starting_structure": "a guess, made by putting other elements into another crystal's structure, and relaxing or resizing it with learned potentials"}, "ground_state": {"method": "r²SCAN+rVV10", "program": "our DFT code", "energy_above_hull_meV_per_atom": 10, "magnetic_order": "none"}, "notes_on_the_results": {"notes": ["Part of Ti 3d lies far down, among the s bands, which pull its lower mark down to −6.0 eV, so that isn't given as a value.", "The highest energy at which Cs 5p holds most of the states is −7.76 eV, and the next band begins 3.40 eV above that.", "The remaining notes are on the crystal's structure and ground state.", "The crystal's relaxation moved far from the starting structure.", "At its size, the gap in r²SCAN+rVV10 is typically 20 to 40% too narrow, by our tests, and can be under half the real one."]}, "run_times": {"this_property": ["Our DFT code, r²SCAN+rVV10 single point with density of states (10 atoms, 120 k-points, 720-point k-mesh for the density of states): 1.7 min on 16 vCPUs (Intel Xeon)."]}}